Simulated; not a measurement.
{"material": "P-3m1 HfSe₂(0001) on I-42d MgGeP₂(110)", "family": "junctions of semiconductors and insulators", "design": {"substrate": "MgGeP2", "film": "HfSe2", "fit": 1}, "method": "One abrupt interface between two stoichiometric slabs in vacuum, at 0 K, with the film strained to the substrate. Each crystal was relaxed beforehand in r²SCAN+rVV10 in VASP. The learned potential PET-MAD ranked its faces and endings, and with D3 chose the arrangement, and but for a ferromagnet set the film's thinning and inner displacements and each slab's far face, which DFT holds as they are. r²SCAN+rVV10 in our DFT code (PAW, 480 eV, dipole correction) relaxed up to 6 Å on each side of the interface, and the same atoms of each slab alone, for up to three pairs of endings. The values are those of the pair with the highest work of separation less what its two cuts cost in the potential. Band edges are those of the unstrained bulk crystals in HSE06, plus any spin–orbit shift from r²SCAN in VASP, lined up by the atoms' potentials in each slab's middle, and followed to the interface along any field there.", "check_against_measurements": {"summary": "The valence offsets were compared with published measurements on 103 pairs, whatever face was measured, and the conduction offsets on 40, many of them derived from measured gaps. They were 0.91 and 0.93 eV off (root mean square). Half of the valence offsets were within 0.38 eV, but 19 missed by over 1 eV, and the worst by 3.9 eV. Sorted afterwards, those with a face that is said to be made neutral by a partly filled plane, or with a warning of a field, did no better than predicting no change, and those with a gap of over 6 eV were about 1.2 eV off. The work and the dipole are unchecked. About a fifth of the library was added after this comparison: most of its magnets, ordered alloys and semimetals, every crystal of over 24 atoms, and those with Pr, Nd or a noble gas.", "properties": {"valence offset": {"bar": "missed, with a mean error in a change of 0.92 eV, against a bar of 0.35 and 1.76 for predicting no change", "least_change_taken_as_resolved": "0.95 eV"}, "conduction offset": {"bar": "missed, with a mean error in a change of 0.70 eV, against a bar of 0.35 and 1.42 for predicting no change", "least_change_taken_as_resolved": "0.95 eV"}}}, "known_limit": "Our DFT code often warns that a k-mesh, which is shifted off Γ, lacks the crystal's symmetry. For 107 bulk crystals with that warning, the HSE06 gaps were within 0.1 eV of VASP's. Its effect on the slabs is untested.", "warnings": ["Nothing tests whether the two crystals would react, or whether this interface could be grown. Other faces, endings or oxygen contents can give very different values."], "substrate": {"formula": "MgGeP2", "space_group": "I-42d", "lattice_lengths_A": [5.746, 5.746, 10.588], "face": "(110)", "cells_in_the_ending": 1, "outer_planes_before_relaxing": "MgGeP₂, MgGeP₂ at 2.2 Å", "hse06_gap_eV": 2.09, "spin_orbit_coupling_included": true, "bare_ionisation_energy_eV": 5.79, "bare_electron_affinity_eV": 3.71}, "film": {"formula": "HfSe2", "space_group": "P-3m1", "lattice_lengths_A": [3.755, 3.755, 6.19], "face": "(0001)", "cells_in_the_ending": 1, "outer_planes_before_relaxing": "Se, Hf at 1.6 Å", "hse06_gap_eV": 1.0, "spin_orbit_coupling_included": true, "bare_ionisation_energy_eV": 5.89, "bare_electron_affinity_eV": 4.89}, "fit": "7 cells of HfSe₂(0001) on 2 of MgGeP₂(110), with [1-100] along [1-11], in 86.0 Å² and 156 atoms; the film is strained by +2.6% and −1.9% in the plane and −0.2% along its normal", "values": {"valence_offset_eV": -0.14, "conduction_offset_eV": -1.23, "work_of_separation_J_per_m2": 0.23, "shortest_distance_across_A": 3.18, "interface_dipole_eV": -0.05, "alignment": "between types I and II, as the two valence edges are nearly level"}, "standard_errors": {}, "definitions": {"valence_offset_eV": "The film's valence edge less the substrate's.", "conduction_offset_eV": "The film's conduction edge less the substrate's.", "work_of_separation_J_per_m2": "The energy to part the interface into two relaxed slabs, with the film still strained.", "shortest_distance_across_A": "The shortest distance between an atom of the substrate and one of the film.", "interface_dipole_eV": "How far joining raises the film's levels against the substrate's, from where a common vacuum level puts them."}, "search": ["the learned potential PET-MAD, with D3's dispersion, relaxed 32 placings, and has a work of separation of 0.27 J/m² for this one", "MgGeP₂ ends, before relaxing and in one cell of its face, in MgGeP₂, MgGeP₂ at 2.2 Å", "HfSe₂ ends, before relaxing and in one cell of its face, in Se, Hf at 1.6 Å"], "other_endings": [], "bonding": "shortest distance across 3.18 Å (Se–P, the film's atom first); contacts within 1.17 times their covalent radii and 0.7 Å of both atoms' shortest: none", "structure": {"cell_A": [[6.673, 0.0, 0.0], [3.221, 12.892, 0.0], [0.0, 0.0, 56.0]], "symbols": "P Mg Ge P P Mg Ge P P Mg Ge P P Mg Ge P P Mg Ge P P Mg Ge P P Mg Ge P P Mg Ge P P Mg Ge P P Mg Ge P P Mg Ge P P Mg Ge P P Mg Ge P P Mg Ge P P Mg Ge P P Mg Ge P P Mg Ge P P Mg Ge P Se Hf Se Se Hf Se Se Hf Se Se Hf Se Se Hf Se Se Hf Se Se Hf Se Se Hf Se Se Hf Se Se Hf Se Se Hf Se Se Hf Se Se Hf Se Se Hf Se Se Hf Se Se Hf Se Se Hf Se Se Hf Se Se Hf Se Se Hf Se Se Hf Se Se Hf Se Se Hf Se Se Hf Se Se Hf Se Se Hf Se Se Hf Se Se Hf Se", "substrate_atoms": 72, "positions_from_the_learned_potential_A": [[4.84, 3.84, 7.28], [5.19, 6.23, 7.96], [2.94, 3.09, 8.08], [2.57, 0.84, 7.65], [1.49, 4.1, 9.54], [5.8, 3.23, 9.59], [1.64, 6.43, 9.67], [5.57, 0.72, 9.85], [2.24, 0.7, 11.6], [2.47, 3.22, 11.74], [4.97, 6.44, 11.75], [4.86, 4.12, 11.82], [5.7, 0.9, 13.64], [1.61, 6.45, 13.76], [5.81, 3.22, 13.76], [1.35, 3.93, 13.89], [4.69, 3.93, 15.67], [4.95, 6.45, 15.79], [2.47, 3.22, 15.79], [2.36, 0.9, 15.92], [1.5, 4.13, 17.7], [5.81, 3.22, 17.83], [1.61, 6.45, 17.83], [5.55, 0.71, 17.95], [2.22, 0.7, 19.74], [2.48, 3.23, 19.85], [4.94, 6.43, 19.88], [4.85, 4.1, 19.98], [5.72, 0.89, 21.77], [8.25, 6.45, 21.93], [5.84, 3.23, 21.91], [1.38, 3.95, 22.04], [4.8, 3.78, 23.91], [3.45, 12.75, 23.78], [2.75, 2.81, 23.47], [2.53, 0.77, 24.21], [3.11, 10.29, 7.28], [3.46, 12.67, 7.96], [7.89, 9.53, 8.08], [7.52, 7.29, 7.65], [6.44, 10.55, 9.54], [4.07, 9.67, 9.59], [6.59, 12.88, 9.67], [3.84, 7.17, 9.85], [7.19, 7.14, 11.6], [7.41, 9.67, 11.74], [3.24, 12.89, 11.75], [3.13, 10.56, 11.82], [3.97, 7.35, 13.64], [6.56, 12.89, 13.76], [4.08, 9.67, 13.76], [6.3, 10.38, 13.89], [2.96, 10.38, 15.67], [3.22, 12.89, 15.79], [7.42, 9.67, 15.79], [7.31, 7.35, 15.92], [6.45, 10.57, 17.7], [4.08, 9.67, 17.83], [6.56, 12.89, 17.83], [3.82, 7.15, 17.95], [7.15, 7.15, 19.74], [7.4, 9.68, 19.86], [3.22, 12.88, 19.86], [3.1, 10.55, 19.98], [3.96, 7.31, 21.81], [3.34, 0.03, 21.94], [4.06, 9.63, 21.9], [6.25, 10.42, 22.03], [2.99, 10.19, 23.89], [4.95, 6.37, 24.02], [7.61, 9.24, 23.42], [7.34, 7.21, 24.16], [6.61, 2.84, 48.72], [5.49, 0.98, 47.17], [1.01, 0.98, 45.63], [6.55, 2.82, 42.55], [5.44, 0.97, 41.0], [0.97, 0.97, 39.45], [6.55, 2.82, 36.37], [5.44, 0.97, 34.82], [0.97, 0.97, 33.27], [6.46, 2.85, 30.15], [5.31, 0.96, 28.68], [0.84, 0.93, 27.12], [3.26, 4.68, 48.72], [2.13, 2.82, 47.17], [4.33, 2.82, 45.63], [3.2, 4.66, 42.55], [2.08, 2.81, 41.0], [4.29, 2.81, 39.45], [3.2, 4.66, 36.37], [2.08, 2.81, 34.82], [4.29, 2.81, 33.27], [3.13, 4.68, 30.11], [1.98, 2.81, 28.6], [4.18, 2.76, 27.08], [3.22, 8.36, 48.72], [2.1, 6.51, 47.17], [4.3, 6.51, 45.63], [3.16, 8.34, 42.55], [2.05, 6.5, 41.0], [4.25, 6.49, 39.45], [3.16, 8.34, 36.37], [2.05, 6.5, 34.82], [4.25, 6.49, 33.27], [3.11, 8.29, 30.16], [1.95, 6.49, 28.58], [4.2, 6.52, 26.95], [6.58, 6.52, 48.72], [5.45, 4.67, 47.17], [7.65, 4.67, 45.63], [6.52, 6.5, 42.55], [5.4, 4.66, 41.0], [7.61, 4.65, 39.45], [6.52, 6.5, 36.37], [5.4, 4.66, 34.82], [7.61, 4.65, 33.27], [6.44, 6.47, 30.12], [5.32, 4.63, 28.56], [7.53, 4.64, 27.0], [3.19, 12.05, 48.72], [8.74, 10.19, 47.17], [4.27, 10.19, 45.63], [3.13, 12.03, 42.55], [8.69, 10.18, 41.0], [4.22, 10.18, 39.45], [3.13, 12.03, 36.37], [8.69, 10.18, 34.82], [4.22, 10.18, 33.27], [3.05, 12.04, 30.23], [8.63, 10.18, 28.7], [4.15, 10.19, 27.13], [6.54, 10.2, 48.72], [5.42, 8.35, 47.17], [7.62, 8.35, 45.63], [6.48, 10.19, 42.55], [5.37, 8.34, 41.0], [7.57, 8.33, 39.45], [6.48, 10.19, 36.37], [5.37, 8.34, 34.82], [7.57, 8.33, 33.27], [6.41, 10.18, 30.22], [5.32, 8.36, 28.63], [7.51, 8.38, 27.13], [3.29, 1.0, 48.72], [5.39, 12.03, 47.17], [7.59, 12.03, 45.63], [3.23, 0.98, 42.55], [5.34, 12.02, 41.0], [7.54, 12.02, 39.45], [3.23, 0.98, 36.37], [5.34, 12.02, 34.82], [7.54, 12.02, 33.27], [3.12, 1.0, 30.2], [5.26, 12.01, 28.69], [7.46, 12.0, 27.1]], "relaxed_positions_A": [[4.84, 3.84, 7.28], [5.19, 6.23, 7.96], [2.94, 3.09, 8.08], [2.57, 0.84, 7.65], [1.49, 4.1, 9.54], [5.8, 3.23, 9.59], [1.64, 6.43, 9.67], [5.57, 0.72, 9.85], [2.24, 0.7, 11.6], [2.47, 3.22, 11.74], [4.97, 6.44, 11.75], [4.86, 4.12, 11.82], [5.7, 0.9, 13.64], [1.61, 6.45, 13.76], [5.81, 3.22, 13.76], [1.35, 3.93, 13.89], [4.69, 3.93, 15.67], [4.95, 6.45, 15.79], [2.47, 3.22, 15.79], [2.36, 0.9, 15.92], [1.5, 4.13, 17.7], [5.81, 3.22, 17.83], [1.61, 6.45, 17.83], [5.55, 0.71, 17.95], [2.22, 0.7, 19.75], [2.47, 3.23, 19.86], [4.94, 6.42, 19.85], [4.85, 4.1, 19.98], [5.72, 0.89, 21.75], [8.25, 6.48, 21.93], [5.83, 3.21, 21.9], [1.36, 3.96, 22.05], [4.79, 3.74, 23.91], [3.45, 12.72, 23.69], [2.72, 2.8, 23.48], [2.51, 0.77, 24.25], [3.11, 10.29, 7.28], [3.46, 12.67, 7.96], [7.89, 9.53, 8.08], [7.52, 7.29, 7.65], [6.44, 10.55, 9.54], [4.07, 9.67, 9.59], [6.59, 12.88, 9.67], [3.84, 7.17, 9.85], [7.19, 7.14, 11.6], [7.41, 9.67, 11.74], [3.24, 12.89, 11.75], [3.13, 10.56, 11.82], [3.97, 7.35, 13.64], [6.56, 12.89, 13.76], [4.08, 9.67, 13.76], [6.3, 10.38, 13.89], [2.96, 10.38, 15.67], [3.22, 12.89, 15.79], [7.42, 9.67, 15.79], [7.31, 7.35, 15.92], [6.45, 10.57, 17.7], [4.08, 9.67, 17.83], [6.56, 12.89, 17.83], [3.82, 7.15, 17.95], [7.15, 7.15, 19.74], [7.4, 9.68, 19.86], [3.23, 12.87, 19.84], [3.1, 10.55, 19.97], [3.96, 7.31, 21.76], [3.34, 0.06, 21.94], [4.06, 9.63, 21.89], [6.25, 10.43, 22.05], [3.0, 10.18, 23.89], [5.03, 6.32, 23.84], [7.6, 9.24, 23.44], [7.38, 7.21, 24.21], [6.61, 2.85, 48.78], [5.48, 1.0, 47.23], [1.01, 1.0, 45.69], [6.55, 2.83, 42.6], [5.44, 0.99, 41.05], [0.96, 0.98, 39.5], [6.55, 2.83, 36.43], [5.44, 0.99, 34.88], [0.96, 0.98, 33.33], [6.48, 2.84, 30.22], [5.33, 0.96, 28.72], [0.86, 0.94, 27.16], [3.25, 4.69, 48.78], [2.13, 2.84, 47.23], [4.33, 2.84, 45.69], [3.19, 4.67, 42.6], [2.08, 2.83, 41.05], [4.28, 2.82, 39.5], [3.19, 4.67, 36.43], [2.08, 2.83, 34.88], [4.28, 2.82, 33.33], [3.13, 4.67, 30.19], [2.0, 2.81, 28.66], [4.2, 2.77, 27.13], [3.22, 8.38, 48.78], [2.1, 6.52, 47.23], [4.3, 6.52, 45.69], [3.16, 8.36, 42.6], [2.05, 6.51, 41.05], [4.25, 6.51, 39.5], [3.16, 8.36, 36.43], [2.05, 6.51, 34.88], [4.25, 6.51, 33.33], [3.12, 8.3, 30.23], [1.96, 6.5, 28.65], [4.19, 6.5, 27.05], [6.57, 6.53, 48.78], [5.45, 4.68, 47.23], [7.65, 4.68, 45.69], [6.51, 6.52, 42.6], [5.4, 4.67, 41.05], [7.6, 4.66, 39.5], [6.51, 6.52, 36.43], [5.4, 4.67, 34.88], [7.6, 4.66, 33.33], [6.44, 6.47, 30.2], [5.33, 4.63, 28.63], [7.54, 4.64, 27.07], [3.19, 12.06, 48.78], [8.74, 10.2, 47.23], [4.26, 10.2, 45.69], [3.13, 12.04, 42.6], [8.69, 10.19, 41.05], [4.22, 10.19, 39.5], [3.13, 12.04, 36.43], [8.69, 10.19, 34.88], [4.22, 10.19, 33.33], [3.05, 12.03, 30.28], [8.62, 10.18, 28.73], [4.15, 10.19, 27.17], [6.54, 10.22, 48.78], [5.42, 8.36, 47.23], [7.62, 8.36, 45.69], [6.48, 10.2, 42.6], [5.37, 8.35, 41.05], [7.57, 8.35, 39.5], [6.48, 10.2, 36.43], [5.37, 8.35, 34.88], [7.57, 8.35, 33.33], [6.41, 10.18, 30.27], [5.31, 8.35, 28.68], [7.51, 8.36, 27.18], [3.29, 1.01, 48.78], [5.39, 12.05, 47.23], [7.58, 12.05, 45.69], [3.23, 0.99, 42.6], [5.34, 12.04, 41.05], [7.54, 12.03, 39.5], [3.23, 0.99, 36.43], [5.34, 12.04, 34.88], [7.54, 12.03, 33.33], [3.13, 0.99, 30.26], [5.26, 12.01, 28.73], [7.46, 12.01, 27.16]], "largest_force_eV_per_A": 0.013}, "run_times": ["structure search with the learned potential PET-MAD and D3 (156 atoms): 175 s on 16 vCPUs (Intel Xeon).", "r²SCAN+rVV10 potentials and edges of a bulk crystal in our DFT code, 2 runs (3 to 8 atoms): 3 to 5 s each on 16 vCPUs (AMD EPYC).", "HSE06 band edges of a bulk crystal in our DFT code, 2 runs (3 to 8 atoms): 6 to 10 s each on 16 vCPUs (AMD EPYC).", "r²SCAN+rVV10 relaxation of a slab in our DFT code, 3 runs (72 to 156 atoms): 83 to 1,445 s each on 16 vCPUs (AMD EPYC, Intel Xeon).", "r²SCAN+rVV10 single point of a slab in our DFT code, 3 runs (72 to 156 atoms): 44 to 334 s each on 16 vCPUs (AMD EPYC, Intel Xeon)."]}